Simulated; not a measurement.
{"material": "P6₃mc CdSe(11-20) on I4₁/a AgTcO₄(112)", "family": "junctions of semiconductors and insulators", "design": {"substrate": "AgTcO4", "film": "CdSe", "fit": 1}, "method": "One abrupt interface between two stoichiometric slabs in vacuum, at 0 K, with the film strained to the substrate. Each crystal was relaxed beforehand in r²SCAN+rVV10 in VASP. The learned potential PET-MAD ranked its faces and endings, and with D3 chose the arrangement, and but for a ferromagnet set the film's thinning and inner displacements and each slab's far face, which DFT holds as they are. r²SCAN+rVV10 in our DFT code (PAW, 480 eV, dipole correction) relaxed up to 6 Å on each side of the interface, and the same atoms of each slab alone, for up to three pairs of endings. The values are those of the pair with the highest work of separation less what its two cuts cost in the potential. Band edges are those of the unstrained bulk crystals in HSE06, plus any spin–orbit shift from r²SCAN in VASP, lined up by the atoms' potentials in each slab's middle, and followed to the interface along any field there.", "check_against_measurements": {"summary": "The valence offsets were compared with published measurements on 103 pairs, whatever face was measured, and the conduction offsets on 40, many of them derived from measured gaps. They were 0.91 and 0.93 eV off (root mean square). Half of the valence offsets were within 0.38 eV, but 19 missed by over 1 eV, and the worst by 3.9 eV. Sorted afterwards, those with a face that is said to be made neutral by a partly filled plane, or with a warning of a field, did no better than predicting no change, and those with a gap of over 6 eV were about 1.2 eV off. The work and the dipole are unchecked. About a fifth of the library was added after this comparison: most of its magnets, ordered alloys and semimetals, every crystal of over 24 atoms, and those with Pr, Nd or a noble gas.", "properties": {"valence offset": {"bar": "missed, with a mean error in a change of 0.92 eV, against a bar of 0.35 and 1.76 for predicting no change", "least_change_taken_as_resolved": "0.95 eV"}, "conduction offset": {"bar": "missed, with a mean error in a change of 0.70 eV, against a bar of 0.35 and 1.42 for predicting no change", "least_change_taken_as_resolved": "0.95 eV"}}}, "known_limit": "An outer plane is only partly filled on AgTcO₄(112) (which keeps O of a plane of O₂). Such a face's bare levels may be far from a real surface's, and so may the line-up where the crystals hardly bond. The comparison with measurements didn't count these among its partly filled polar planes. Our DFT code often warns that a k-mesh, which is shifted off Γ, lacks the crystal's symmetry. For 107 bulk crystals with that warning, the HSE06 gaps were within 0.1 eV of VASP's. Its effect on the slabs is untested.", "warnings": ["Nothing tests whether the two crystals would react, or whether this interface could be grown. Other faces, endings or oxygen contents can give very different values."], "substrate": {"formula": "AgTcO4", "space_group": "I4_1/a", "lattice_lengths_A": [5.227, 5.227, 11.446], "face": "(112)", "cells_in_the_ending": 1, "outer_planes_before_relaxing": "O, O₂ at 1.0 Å, Ag₂Tc₂O at 1.6 Å, O at 1.9 Å", "hse06_gap_eV": 2.52, "spin_orbit_coupling_included": true, "bare_ionisation_energy_eV": 7.95, "bare_electron_affinity_eV": 5.43}, "film": {"formula": "CdSe", "space_group": "P6_3mc", "lattice_lengths_A": [4.328, 4.328, 7.049], "face": "(11-20)", "cells_in_the_ending": 1, "outer_planes_before_relaxing": "Cd₂Se₂, Cd₂Se₂ at 2.2 Å", "hse06_gap_eV": 1.46, "spin_orbit_coupling_included": true, "bare_ionisation_energy_eV": 6.08, "bare_electron_affinity_eV": 4.62}, "fit": "1 cell of CdSe(11-20) on 1 of AgTcO₄(112), with [0001] along [11-1], in 50.4 Å² and 140 atoms; the film is strained by −1.4% and −3.4% in the plane and +2.7% along its normal", "values": {"valence_offset_eV": 1.46, "conduction_offset_eV": 0.4, "work_of_separation_J_per_m2": 0.64, "shortest_distance_across_A": 2.44, "interface_dipole_eV": -0.42, "alignment": "staggered (type II), with the lower conduction edge in AgTcO₄ and the higher valence edge in CdSe"}, "standard_errors": {}, "definitions": {"valence_offset_eV": "The film's valence edge less the substrate's.", "conduction_offset_eV": "The film's conduction edge less the substrate's.", "work_of_separation_J_per_m2": "The energy to part the interface into two relaxed slabs, with the film still strained.", "shortest_distance_across_A": "The shortest distance between an atom of the substrate and one of the film.", "interface_dipole_eV": "How far joining raises the film's levels against the substrate's, from where a common vacuum level puts them."}, "search": ["the learned potential PET-MAD, with D3's dispersion, relaxed 32 placings, and has a work of separation of 0.66 J/m² for this one", "AgTcO₄ ends, before relaxing and in one cell of its face, in O, O₂ at 1.0 Å, Ag₂Tc₂O at 1.6 Å, O at 1.9 Å", "CdSe ends, before relaxing and in one cell of its face, in Cd₂Se₂, Cd₂Se₂ at 2.2 Å"], "other_endings": [], "bonding": "shortest distance across 2.44 Å (Cd–O, the film's atom first); contacts within 1.17 times their covalent radii and 0.7 Å of both atoms' shortest: Cd–O 4.0 per nm² at 2.44–2.45 Å, Se–Ag 4.0 per nm² at 2.61–2.64 Å", "structure": {"cell_A": [[6.813, 0.0, 0.0], [0.0, 7.392, 0.0], [0.0, 0.0, 64.0]], "symbols": "O O O O Ag Ag Tc Tc O O O O O O O O Ag Ag Tc Tc O O O O O O O O Ag Ag Tc Tc O O O O O O O O Ag Ag Tc Tc O O O O O O O O Ag Ag Tc Tc O O O O O O O O Ag Ag Tc Tc O O O O O O O O Ag Ag Tc Tc O O O O O O O O Ag Ag Tc Tc O O O O Cd Cd Se Se Cd Cd Se Se Cd Cd Se Se Cd Cd Se Se Cd Cd Se Se Cd Cd Se Se Cd Cd Se Se Cd Cd Se Se Cd Cd Se Se Cd Cd Se Se Cd Cd Se Se", "substrate_atoms": 96, "positions_from_the_learned_potential_A": [[3.23, 5.63, 7.66], [0.08, 6.07, 8.5], [4.74, 0.39, 8.86], [0.51, 1.44, 9.05], [2.91, 1.67, 9.62], [6.54, 3.75, 9.57], [3.06, 5.36, 9.31], [6.34, 0.04, 9.37], [2.06, 3.94, 9.51], [4.61, 5.0, 10.0], [2.36, 6.74, 10.08], [5.07, 2.2, 10.92], [6.39, 7.06, 11.07], [2.18, 2.27, 11.82], [0.03, 4.05, 12.01], [2.59, 5.05, 12.35], [5.01, 5.56, 12.55], [1.6, 7.33, 12.52], [5.01, 1.83, 12.6], [1.59, 3.68, 12.64], [4.01, 0.43, 12.81], [6.57, 1.48, 13.25], [4.37, 3.2, 13.42], [0.26, 5.89, 14.06], [1.53, 3.34, 14.33], [4.22, 6.01, 14.93], [2.04, 0.35, 15.11], [4.6, 1.38, 15.52], [0.19, 1.85, 15.75], [3.6, 3.7, 15.75], [0.19, 5.54, 15.75], [3.6, 0.0, 15.75], [6.0, 4.16, 15.98], [1.76, 5.19, 16.39], [6.39, 6.93, 16.57], [2.26, 2.2, 17.17], [3.54, 7.04, 17.43], [6.23, 2.31, 18.03], [4.04, 4.05, 18.21], [6.61, 5.08, 18.62], [2.2, 5.54, 18.85], [5.61, 0.0, 18.85], [2.2, 1.85, 18.85], [5.61, 3.7, 18.85], [1.2, 0.46, 19.08], [3.76, 1.5, 19.49], [1.58, 3.23, 19.67], [4.26, 5.89, 20.27], [5.54, 3.34, 20.54], [1.42, 6.01, 21.14], [6.05, 0.35, 21.32], [1.8, 1.38, 21.73], [4.2, 1.85, 21.96], [0.8, 3.7, 21.96], [4.2, 5.54, 21.96], [0.8, 0.0, 21.96], [3.2, 4.16, 22.19], [5.77, 5.19, 22.59], [3.58, 6.93, 22.78], [6.27, 2.2, 23.37], [0.74, 7.04, 23.64], [3.42, 2.31, 24.24], [1.24, 4.05, 24.42], [3.8, 5.08, 24.83], [6.21, 5.54, 25.06], [2.8, 0.0, 25.06], [6.21, 1.85, 25.06], [2.8, 3.7, 25.06], [5.21, 0.46, 25.29], [0.96, 1.5, 25.7], [5.59, 3.23, 25.88], [1.46, 5.89, 26.48], [2.74, 3.34, 26.75], [5.38, 6.01, 27.4], [3.22, 0.4, 27.61], [5.78, 1.41, 27.95], [1.36, 1.83, 28.21], [4.78, 3.66, 28.2], [1.4, 5.51, 28.16], [4.79, 0.02, 28.21], [0.44, 4.1, 28.38], [2.98, 5.23, 28.82], [0.72, 6.86, 28.98], [3.29, 2.3, 29.8], [4.77, 7.13, 29.92], [0.33, 2.15, 30.57], [5.25, 4.17, 30.63], [1.07, 4.92, 31.02], [3.42, 5.38, 31.25], [6.69, 7.27, 31.31], [3.14, 1.65, 31.39], [6.75, 3.66, 31.32], [2.34, 0.12, 31.34], [4.65, 1.42, 32.21], [2.24, 2.71, 32.38], [6.54, 3.6, 33.03], [1.38, 5.58, 55.64], [4.78, 7.16, 55.64], [3.74, 4.92, 56.34], [0.34, 0.43, 56.34], [1.0, 1.46, 54.03], [4.41, 3.9, 54.03], [3.65, 1.36, 53.9], [0.25, 3.99, 53.9], [1.03, 5.17, 51.67], [4.43, 0.19, 51.67], [3.66, 5.07, 51.75], [0.25, 0.29, 51.75], [1.0, 1.44, 49.5], [4.41, 3.92, 49.5], [3.63, 1.41, 49.5], [0.22, 3.95, 49.5], [1.0, 5.13, 47.28], [4.41, 0.23, 47.28], [3.63, 5.11, 47.28], [0.22, 0.25, 47.28], [1.0, 1.44, 45.06], [4.41, 3.92, 45.06], [3.63, 1.41, 45.06], [0.22, 3.95, 45.06], [1.0, 5.13, 42.83], [4.41, 0.23, 42.83], [3.63, 5.11, 42.83], [0.22, 0.25, 42.83], [1.0, 1.44, 40.61], [4.41, 3.92, 40.61], [3.63, 1.41, 40.61], [0.22, 3.95, 40.61], [1.07, 5.17, 38.46], [4.43, 0.22, 38.41], [3.68, 5.1, 38.35], [0.24, 0.25, 38.38], [1.0, 1.37, 36.1], [4.43, 3.95, 36.05], [3.62, 1.46, 36.22], [0.21, 3.84, 36.37], [1.11, 5.12, 34.32], [4.61, 0.1, 34.27], [3.67, 5.12, 33.84], [0.34, 0.15, 33.9]], "relaxed_positions_A": [[3.23, 5.63, 7.66], [0.08, 6.07, 8.5], [4.74, 0.39, 8.86], [0.51, 1.44, 9.05], [2.91, 1.67, 9.62], [6.54, 3.75, 9.57], [3.06, 5.36, 9.31], [6.34, 0.04, 9.37], [2.06, 3.94, 9.51], [4.61, 5.0, 10.0], [2.36, 6.74, 10.08], [5.07, 2.2, 10.92], [6.39, 7.06, 11.07], [2.18, 2.27, 11.82], [0.03, 4.05, 12.01], [2.59, 5.05, 12.35], [5.01, 5.56, 12.55], [1.6, 7.33, 12.52], [5.01, 1.83, 12.6], [1.59, 3.68, 12.64], [4.01, 0.43, 12.81], [6.57, 1.48, 13.25], [4.37, 3.2, 13.42], [0.26, 5.89, 14.06], [1.53, 3.34, 14.33], [4.22, 6.01, 14.93], [2.04, 0.35, 15.11], [4.6, 1.38, 15.52], [0.19, 1.85, 15.75], [3.6, 3.7, 15.75], [0.19, 5.54, 15.75], [3.6, 0.0, 15.75], [6.0, 4.16, 15.98], [1.76, 5.19, 16.39], [6.39, 6.93, 16.57], [2.26, 2.2, 17.17], [3.54, 7.04, 17.43], [6.23, 2.31, 18.03], [4.04, 4.05, 18.21], [6.61, 5.08, 18.62], [2.2, 5.54, 18.85], [5.61, 0.0, 18.85], [2.2, 1.85, 18.85], [5.61, 3.7, 18.85], [1.2, 0.46, 19.08], [3.76, 1.5, 19.49], [1.58, 3.23, 19.67], [4.26, 5.89, 20.27], [5.54, 3.34, 20.54], [1.42, 6.01, 21.14], [6.05, 0.35, 21.32], [1.8, 1.38, 21.73], [4.2, 1.85, 21.96], [0.8, 3.7, 21.96], [4.2, 5.54, 21.96], [0.8, 0.0, 21.96], [3.2, 4.16, 22.19], [5.77, 5.19, 22.59], [3.58, 6.93, 22.78], [6.27, 2.2, 23.37], [0.74, 7.04, 23.64], [3.42, 2.31, 24.24], [1.24, 4.05, 24.42], [3.8, 5.08, 24.83], [6.21, 5.54, 25.06], [2.8, 0.0, 25.06], [6.21, 1.85, 25.06], [2.8, 3.7, 25.06], [5.21, 0.46, 25.29], [0.96, 1.5, 25.7], [5.59, 3.23, 25.88], [1.46, 5.89, 26.48], [2.74, 3.34, 26.75], [5.38, 6.01, 27.37], [3.23, 0.4, 27.6], [5.8, 1.4, 27.93], [1.37, 1.83, 28.23], [4.77, 3.66, 28.19], [1.39, 5.51, 28.16], [4.8, 0.02, 28.2], [0.43, 4.09, 28.36], [2.97, 5.22, 28.8], [0.71, 6.86, 28.98], [3.3, 2.31, 29.79], [4.77, 7.12, 29.9], [0.31, 2.16, 30.55], [5.26, 4.2, 30.58], [1.1, 4.92, 30.97], [3.41, 5.39, 31.25], [6.7, 7.28, 31.3], [3.14, 1.66, 31.38], [6.75, 3.68, 31.28], [2.34, 0.13, 31.33], [4.65, 1.42, 32.21], [2.23, 2.71, 32.37], [6.52, 3.62, 32.98], [1.37, 5.57, 55.65], [4.78, 7.15, 55.65], [3.74, 4.91, 56.35], [0.34, 0.42, 56.35], [1.0, 1.45, 54.04], [4.4, 3.89, 54.04], [3.65, 1.35, 53.91], [0.24, 3.98, 53.91], [1.02, 5.16, 51.69], [4.43, 0.18, 51.68], [3.66, 5.06, 51.76], [0.25, 0.28, 51.76], [1.0, 1.43, 49.51], [4.41, 3.92, 49.51], [3.63, 1.41, 49.51], [0.22, 3.94, 49.51], [1.0, 5.12, 47.29], [4.41, 0.22, 47.29], [3.63, 5.1, 47.29], [0.22, 0.24, 47.29], [1.0, 1.43, 45.07], [4.41, 3.92, 45.07], [3.63, 1.41, 45.07], [0.22, 3.94, 45.07], [1.0, 5.12, 42.85], [4.41, 0.22, 42.85], [3.63, 5.1, 42.85], [0.22, 0.24, 42.85], [1.0, 1.43, 40.63], [4.41, 3.92, 40.63], [3.63, 1.41, 40.63], [0.22, 3.94, 40.63], [1.06, 5.15, 38.47], [4.42, 0.22, 38.41], [3.67, 5.1, 38.37], [0.23, 0.24, 38.4], [1.0, 1.34, 36.12], [4.42, 3.96, 36.08], [3.62, 1.46, 36.21], [0.21, 3.83, 36.36], [1.13, 5.1, 34.32], [4.62, 0.09, 34.26], [3.68, 5.1, 33.83], [0.36, 0.14, 33.88]], "largest_force_eV_per_A": 0.069}, "run_times": ["structure search with the learned potential PET-MAD and D3 (140 atoms): 406 s on 16 vCPUs (AMD EPYC).", "r²SCAN+rVV10 potentials and edges of a bulk crystal in our DFT code, 2 runs (4 to 12 atoms): 6 to 7 s each on 16 vCPUs (AMD EPYC).", "HSE06 band edges of a bulk crystal in our DFT code, 2 runs (4 to 12 atoms): 22 to 26 s each on 16 vCPUs (Intel Xeon).", "r²SCAN+rVV10 relaxation of a slab in our DFT code, 3 runs (44 to 140 atoms): 49 to 239 s each on 16 vCPUs (AMD EPYC).", "r²SCAN+rVV10 single point of a slab in our DFT code, 3 runs (44 to 140 atoms): 55 to 303 s each on 16 vCPUs (AMD EPYC)."]}